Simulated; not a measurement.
{"series": "Covers on the 0.80 nm (0001) film of MoP (WC type) with both faces ending in Mo", "what_changes": "the element on its upper face, at 5.5 atoms per nm²", "about": "These values are gathered from the members' own records, and the series may have further members that aren't given here. A pair of members is compared in the methods that have both. The methods disagree on it if two put it in opposite orders, each by more than any stated margin, and it's otherwise too close to tell if one is within that margin. Signs are counted likewise. A percentage is null where the mean size is within the margin. Agreement between methods doesn't show that they're right.", "quantities": [{"quantity": "the change in the ballistic conductance along [11-20], in % of the bare film's", "methods_and_checks": ["Plane-wave DFT in VASP, for perfect, free-standing cuts through the crystal, relaxed in r²SCAN, and scaled to each other method's lattice. The cover has one atom in every 2 repeats of the bare film, or 5.5 per nm². It's perfectly ordered, so it changes the bands but scatters nothing. Its atoms lie 3.2 Å apart, in rows that are 5.6 Å apart and run at 60° to [11-20] and 30° to [1-100]. PBEsol+SOC has spin–orbit coupling. Sizes are nominal. The ballistic conductance counts the open channels at 300 K, and isn't a resistivity. It hasn't been checked against measurements."], "members": [{"member": "Cl", "note": "Cl atoms this close in their rows probably repel one another, so they bind more weakly than in a sparser cover, and their overlap may be much of the change in conductance. Of the bare film. It has moments in r²SCAN, unlike the bulk in these runs. r²SCAN tends to overestimate a metal's moments, so they may be too large or spurious. Of the bare film. The methods differ by over half on the largest moment, which is part of their spread.", "r²SCAN": -10.0, "PBEsol": -33.0, "RPBE": -32.0, "PBEsol+SOC": -32.0}, {"member": "F", "note": "Of the bare film. It has moments in r²SCAN, unlike the bulk in these runs. r²SCAN tends to overestimate a metal's moments, so they may be too large or spurious. Of the bare film. The methods differ by over half on the largest moment, which is part of their spread.", "r²SCAN": -19.0, "PBEsol": -36.0, "RPBE": -36.0, "PBEsol+SOC": -34.0}, {"member": "H", "note": "It has moments in r²SCAN, unlike the bulk in these runs. r²SCAN tends to overestimate a metal's moments, so they may be too large or spurious. The methods differ by over half on the largest moment, which is part of their spread.", "r²SCAN": -21.0, "PBEsol": -26.0, "RPBE": -26.0, "PBEsol+SOC": -26.0}, {"member": "N", "note": "Of the bare film. It has moments in r²SCAN, unlike the bulk in these runs. r²SCAN tends to overestimate a metal's moments, so they may be too large or spurious. Of the bare film. The methods differ by over half on the largest moment, which is part of their spread.", "r²SCAN": -53.0, "PBEsol": -60.0, "RPBE": -60.0, "PBEsol+SOC": -59.0}, {"member": "O", "note": "Of the bare film. It has moments in r²SCAN, unlike the bulk in these runs. r²SCAN tends to overestimate a metal's moments, so they may be too large or spurious. Of the bare film. The methods differ by over half on the largest moment, which is part of their spread.", "r²SCAN": -21.0, "PBEsol": -42.0, "RPBE": -42.0, "PBEsol+SOC": -41.0}], "agreement": {"margin": 3.0, "all methods": {"on_each_member's_sign": {"agree": 5, "disagree": 0}, "on_each_pair's_order": {"agree": 5, "disagree": 1, "too_close_to_tell": 4}}, "PBEsol against r²SCAN": {"on_each_member's_sign": {"agree": 5, "disagree": 0}, "on_each_pair's_order": {"agree": 5, "disagree": 1, "too_close_to_tell": 4}, "mean_difference": -14.6, "mean_absolute_difference_as_percent_of_the_mean_size": 58.9, "mean_absolute_difference_in_changes_between_members_as_percent_of_their_mean_size": 56.8}, "RPBE against r²SCAN": {"on_each_member's_sign": {"agree": 5, "disagree": 0}, "on_each_pair's_order": {"agree": 6, "disagree": 1, "too_close_to_tell": 3}, "mean_difference": -14.4, "mean_absolute_difference_as_percent_of_the_mean_size": 58.1, "mean_absolute_difference_in_changes_between_members_as_percent_of_their_mean_size": 54.5}, "PBEsol+SOC against r²SCAN": {"on_each_member's_sign": {"agree": 5, "disagree": 0}, "on_each_pair's_order": {"agree": 5, "disagree": 1, "too_close_to_tell": 4}, "mean_difference": -13.6, "mean_absolute_difference_as_percent_of_the_mean_size": 54.8, "mean_absolute_difference_in_changes_between_members_as_percent_of_their_mean_size": 54.5}}}, {"quantity": "the change in the ballistic conductance along [1-100], in % of the bare film's", "methods_and_checks": ["Plane-wave DFT in VASP, for perfect, free-standing cuts through the crystal, relaxed in r²SCAN, and scaled to each other method's lattice. The cover has one atom in every 2 repeats of the bare film, or 5.5 per nm². It's perfectly ordered, so it changes the bands but scatters nothing. Its atoms lie 3.2 Å apart, in rows that are 5.6 Å apart and run at 60° to [11-20] and 30° to [1-100]. PBEsol+SOC has spin–orbit coupling. Sizes are nominal. The ballistic conductance counts the open channels at 300 K, and isn't a resistivity. It hasn't been checked against measurements."], "members": [{"member": "Cl", "note": "Cl atoms this close in their rows probably repel one another, so they bind more weakly than in a sparser cover, and their overlap may be much of the change in conductance. Of the bare film. It has moments in r²SCAN, unlike the bulk in these runs. r²SCAN tends to overestimate a metal's moments, so they may be too large or spurious. Of the bare film. The methods differ by over half on the largest moment, which is part of their spread.", "r²SCAN": -6.0, "PBEsol": -30.0, "RPBE": -28.0, "PBEsol+SOC": -28.0}, {"member": "F", "note": "Of the bare film. It has moments in r²SCAN, unlike the bulk in these runs. r²SCAN tends to overestimate a metal's moments, so they may be too large or spurious. Of the bare film. The methods differ by over half on the largest moment, which is part of their spread.", "r²SCAN": -12.0, "PBEsol": -30.0, "RPBE": -30.0, "PBEsol+SOC": -29.0}, {"member": "H", "note": "It has moments in r²SCAN, unlike the bulk in these runs. r²SCAN tends to overestimate a metal's moments, so they may be too large or spurious. The methods differ by over half on the largest moment, which is part of their spread.", "r²SCAN": -14.0, "PBEsol": -17.0, "RPBE": -19.0, "PBEsol+SOC": -17.0}, {"member": "N", "note": "Of the bare film. It has moments in r²SCAN, unlike the bulk in these runs. r²SCAN tends to overestimate a metal's moments, so they may be too large or spurious. Of the bare film. The methods differ by over half on the largest moment, which is part of their spread.", "r²SCAN": -46.0, "PBEsol": -56.0, "RPBE": -56.0, "PBEsol+SOC": -54.0}, {"member": "O", "note": "Of the bare film. It has moments in r²SCAN, unlike the bulk in these runs. r²SCAN tends to overestimate a metal's moments, so they may be too large or spurious. Of the bare film. The methods differ by over half on the largest moment, which is part of their spread.", "r²SCAN": -16.0, "PBEsol": -38.0, "RPBE": -38.0, "PBEsol+SOC": -37.0}], "agreement": {"margin": 3.0, "all methods": {"on_each_member's_sign": {"agree": 5, "disagree": 0}, "on_each_pair's_order": {"agree": 6, "disagree": 1, "too_close_to_tell": 3}}, "PBEsol against r²SCAN": {"on_each_member's_sign": {"agree": 5, "disagree": 0}, "on_each_pair's_order": {"agree": 6, "disagree": 1, "too_close_to_tell": 3}, "mean_difference": -15.4, "mean_absolute_difference_as_percent_of_the_mean_size": 81.9, "mean_absolute_difference_in_changes_between_members_as_percent_of_their_mean_size": 64.3}, "RPBE against r²SCAN": {"on_each_member's_sign": {"agree": 5, "disagree": 0}, "on_each_pair's_order": {"agree": 6, "disagree": 1, "too_close_to_tell": 3}, "mean_difference": -15.4, "mean_absolute_difference_as_percent_of_the_mean_size": 81.9, "mean_absolute_difference_in_changes_between_members_as_percent_of_their_mean_size": 54.8}, "PBEsol+SOC against r²SCAN": {"on_each_member's_sign": {"agree": 5, "disagree": 0}, "on_each_pair's_order": {"agree": 6, "disagree": 1, "too_close_to_tell": 3}, "mean_difference": -14.2, "mean_absolute_difference_as_percent_of_the_mean_size": 75.5, "mean_absolute_difference_in_changes_between_members_as_percent_of_their_mean_size": 60.7}}}]}